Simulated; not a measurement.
{"formula": "Cs6PoO6", "space_group": "R-3", "property": "band gap", "method": {"name": "HSE06, without phonons or spin–orbit coupling, but for the values that name the coupling", "program": "dft", "known_error": "In our tests on 150 semiconductors to which it gave 1 to 4 eV, HSE06 missed the measured gap by 0.3 eV on average, and was up to about 1 eV too narrow in ionic ones."}, "notes": ["The change that spin–orbit coupling makes to the gap is from HSE06 made self-consistent with it.", "The remaining notes are on the crystal's structure and ground state.", "Nearly all the compounds of Po from which the hull is built are copies of like elements' compounds, so a missing competing phase is likelier than usual."], "values": {"band_gap_eV": 2.68, "gap_type": "direct", "valence_top_at": "Γ", "conduction_bottom_at": "Γ", "least_direct_gap_eV": 2.68, "band_gap_with_spin_orbit_eV": 2.7, "least_direct_gap_with_spin_orbit_eV": 2.7}, "structure": {"cell": {"a": 10.699, "c": 9.771}, "sites": [["Cs", "18f", 0.0465, 0.2455, 0.6699], ["Po", "3a", 0, 0, 0], ["O", "18f", 0.0281, 0.1721, 0.1236]], "relaxed_in": "r²SCAN", "starting_structure": "a guess, made by putting other elements into another crystal's structure, with its cell estimated from like compounds, by learned potentials and a fit to DFT's volumes"}, "ground_state": {"method": "r²SCAN", "program": "dft", "energy_above_hull_meV_per_atom": 0, "band_gap_eV": 1.78, "band_gap_with_spin_orbit_eV": 1.8, "magnetic_order": "none"}, "run_times": {"this_property": ["HSE06 single point with band energies (13 atoms, 54 k-points, bands at 2 k-points): 64 s on 16 vCPUs (Intel Xeon).", "HSE06 single point (13 atoms, 3×3×3 k-mesh): 14 s on 16 vCPUs (Intel Xeon).", "HSE06+SOC single point (13 atoms, 3×3×3 k-mesh): 3.7 min on 16 vCPUs (Intel Xeon).", "Together these used 80 vCPU-minutes."]}}